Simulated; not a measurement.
{"material": "Fddd TiSi₂(111) on P4₂/mnm SnO₂(110)", "family": "metals on semiconductors and insulators", "design": {"substrate": "SnO2", "film": "TiSi2", "fit": 1}, "method": "One abrupt interface between two stoichiometric slabs in vacuum, at 0 K, with the film strained to the substrate. Indices are on the axes of each space group's standard setting. Each crystal was relaxed beforehand in r²SCAN+rVV10 in VASP. The learned potential PET-MAD ranked its faces and endings, and with D3 chose the arrangement, and but for magnetic metals and some other magnets set the film's thinning and inner displacements and each slab's far face, which DFT holds as they are. r²SCAN+rVV10 in our DFT code (PAW, 480 eV, dipole correction) relaxed up to 6 Å on each side of the interface, and the same atoms of each slab alone, for up to three pairs of endings. The values are those of the pair with the highest work of separation less the cost of its two cuts, which is the potential's less what the bare slabs gain in DFT. Band edges are those of the unstrained bulk crystals in HSE06, plus any spin–orbit shift from r²SCAN in VASP, lined up by the atoms' potentials in each slab's middle, and followed to the interface along any field there.", "check_against_measurements": {"summary": "The barriers were compared with published measurements on 249 pairs, whatever face was measured and with a pair's two barriers related by its measured gap, and were 0.45 eV off for electrons and 0.53 for holes (root mean square), with the largest misses on wide gaps. Their differences between two substrates under one metal beat predicting none, though for electrons only narrowly without the gaps of over 5 eV, but those between two metals on one substrate didn't: they were 0.44 eV off against 0.38, though 70% of those measured at 0.2 eV or more had the right sign. The works were compared with those of 62 pairs, mostly from liquid drops on ceramics or glass and then raised by 28% (the median by which the solid metals' calculated surface energies exceed their liquids' measured surface tensions), and were 0.76 J/m² too high on average, most of all on nitrides, SiC and diamond, and their differences were worse than predicting none (1.04 against 0.54 J/m²). The dipole is unchecked. Where two metals' barriers were calculated to differ by 0.65 eV or more, the measured difference was typically a third of that, so a ranking of metals is the calculation's, and may not hold in real contacts. The 25 electron barriers that were calculated at 0.6 eV or less, with 1.5 eV or more for holes, were 0.5 eV too low on average. About a fifth of the library was added after this comparison: most of its magnets, ordered alloys and semimetals, every crystal of over 24 atoms, and those with Pr, Nd or a noble gas. Eleven electron barriers with those metals, seven of them Cr's, were then 0.77 eV off, or 0.43 without Cr on BN, which was 2.2 eV too low. Three more were stopped unfinished.", "properties": {"electron barrier": {"bar": "missed, with an error in a change of substrate of 0.63 eV, against a bar of 0.40 and 1.31 for predicting no change", "least_change_taken_as_resolved": "0.65 eV"}, "hole barrier": {"bar": "missed, with an error in a change of substrate of 0.80 eV, against a bar of 0.40 and 1.71 for predicting no change", "least_change_taken_as_resolved": "0.8 eV"}}, "failed": {"a barrier's change between two metals on one substrate": "an error of 0.44 eV, against a bar of 0.40 and 0.38 for predicting no change", "work of separation": "an error in a change of 1.04 J/m², against a bar of 0.45 and 0.54 for predicting no change"}}, "known_limit": "Against measurements of liquid metals on crystals with a gap, this method's works of separation did worse than predicting no change. They are those of ideal, clean faces, and can be many times the measured ones, above all on diamond, SiC and nitrides.", "warnings": ["Nothing tests how far the two crystals would react in time, or whether this interface could be grown. Other faces, endings or oxygen contents can give very different values."], "caution": "Some of these results are doubtful; see the notes after them.", "substrate": {"formula": "SnO2", "space_group": "P4_2/mnm", "lattice_lengths_A": [4.752, 4.752, 3.205], "face": "(110)", "cells_in_the_ending": 1, "outer_planes_before_relaxing": "O, Sn₂O₂ at 1.3 Å, O at 2.6 Å", "on_the_relaxed_bare_face": "each element's outermost atom lies at a depth of 0.0 Å for O and 1.2 Å for Sn", "hse06_gap_eV": 2.85, "r2scan_rvv10_gap_without_spin_orbit_coupling_eV": 1.75, "spin_orbit_coupling_included": true, "bare_ionisation_energy_eV": 9.12, "bare_electron_affinity_eV": 6.27}, "film": {"formula": "TiSi2", "space_group": "Fddd", "lattice_lengths_A": [4.777, 8.226, 8.508], "face": "(111)", "cells_in_the_ending": 1, "outer_planes_before_relaxing": "Si, Si at 0.9 Å, Ti at 1.3 Å, Ti at 2.2 Å (the cut goes through a plane of Si₂, and leaves it partly filled, with Si)", "on_the_relaxed_bare_face": "each element's outermost atom lies at a depth of 0.0 Å for Si and 1.0 Å for Ti", "note": "The lattice lengths are the unstrained crystal's, and the bare levels the strained film's.", "bare_work_function_eV": 4.59}, "fit": "3 cells of TiSi₂(111) on 3 of SnO₂(110), with [2-1-1] along [1-11], in 64.6 Å² and 180 atoms; the film is strained by −1.1% and −3.2% in the plane and +0.9% along its normal", "values": {"electron_barrier_eV": -0.25, "hole_barrier_eV": 3.11, "work_of_separation_J_per_m2": 1.54, "shortest_distance_across_A": 1.72, "interface_dipole_eV": -1.43}, "standard_errors": {"electron_barrier_eV": 0.25, "hole_barrier_eV": 0.25, "interface_dipole_eV": 0.25}, "definitions": {"electron_barrier_eV": "The substrate's conduction edge less the Fermi level.", "hole_barrier_eV": "The Fermi level less the substrate's valence edge.", "work_of_separation_J_per_m2": "The energy to part the interface into two relaxed slabs, with the film still strained.", "shortest_distance_across_A": "The shortest distance between an atom of the substrate and one of the film.", "interface_dipole_eV": "How far joining raises the film's levels against the substrate's, from where a common vacuum level puts them.", "standard_errors": "Rough allowances for tied endings, a field in a slab, charge in r²SCAN's bands or a semimetal's gap on the k-mesh. They aren't statistical, and leave out the method's own error."}, "search": ["the learned potential PET-MAD, with D3's dispersion, relaxed 32 placings, and has a work of separation of 1.77 J/m² for this one", "SnO₂ ends, before relaxing and in one cell of its face, in O, Sn₂O₂ at 1.3 Å, O at 2.6 Å", "TiSi₂ ends, before relaxing and in one cell of its face, in Si, Si at 0.9 Å, Ti at 1.3 Å, Ti at 2.2 Å (the cut goes through a plane of Si₂, and leaves it partly filled, with Si)"], "other_endings": [], "bonding": "shortest distance across 1.72 Å (Si–O, the film's atom first); contacts within 1.17 times their covalent radii and 0.7 Å of both atoms' shortest: Si–O 4.6 per nm² at 1.72–1.74 Å, Si–Sn 1.5 per nm² at 2.77 Å, Ti–Sn 1.5 per nm² at 3.12 Å", "structure": {"cell_A": [[3.205, 6.72, 0.0], [-6.41, 6.72, 0.0], [0.0, 0.0, 48.0]], "symbols": "O Sn Sn O O O O Sn Sn O O O O Sn Sn O O O O Sn Sn O O O O Sn Sn O O O O Sn Sn O O O O Sn Sn O O O O Sn Sn O O O O Sn Sn O O O O Sn Sn O O O O Sn Sn O O O O Sn Sn O O O O Sn Sn O O O O Sn Sn O O O O Sn Sn O O O O Sn Sn O O O O Sn Sn O O O O Sn Sn O O O Si Si Ti Ti Si Si Si Si Ti Ti Si Si Si Si Ti Ti Si Si Si Si Ti Ti Si Si Si Si Ti Ti Si Si Si Si Ti Ti Si Si Si Si Ti Ti Si Si Si Si Ti Ti Si Si Si Si Ti Ti Si Si Si Si Ti Ti Si Si Si Si Ti Ti Si Si Si Si Ti Ti Si Si", "substrate_atoms": 108, "positions_from_the_learned_potential_A": [[3.2, 6.72, 6.55], [-3.21, 10.08, 7.98], [-4.81, 6.72, 7.71], [-1.6, 8.83, 7.72], [-1.6, 11.32, 7.72], [-3.2, 13.44, 9.16], [-3.21, 10.08, 9.98], [-3.2, 6.72, 11.21], [-1.6, 10.08, 11.3], [-4.81, 5.4, 11.26], [-1.6, 8.03, 11.25], [-3.2, 10.08, 12.55], [-3.2, 6.72, 13.3], [-3.2, 10.08, 14.61], [-1.6, 6.72, 14.61], [-1.6, 8.77, 14.61], [-1.6, 11.39, 14.61], [-3.2, 6.72, 15.91], [-3.2, 10.08, 16.66], [-3.2, 6.72, 17.97], [-1.6, 10.08, 17.97], [-4.81, 5.41, 17.97], [-1.6, 8.03, 17.97], [-3.2, 10.08, 19.27], [-3.2, 6.72, 20.02], [-3.21, 10.08, 21.28], [-1.58, 6.72, 21.26], [-1.6, 8.78, 21.37], [-1.6, 11.38, 21.37], [-3.2, 6.74, 22.54], [-3.22, 10.11, 23.35], [-3.2, 6.75, 24.49], [-1.57, 10.11, 24.51], [-4.7, 5.44, 24.7], [-1.67, 8.07, 24.67], [-3.06, 10.23, 25.95], [-0.0, 6.72, 6.55], [-0.0, 3.36, 7.98], [1.6, 6.72, 7.71], [-4.81, 8.83, 7.72], [1.6, 4.6, 7.72], [0.0, 6.72, 9.16], [-0.0, 3.36, 9.98], [-3.2, 13.44, 11.21], [-4.81, 10.08, 11.3], [1.6, 5.4, 11.26], [-4.81, 8.03, 11.25], [-0.0, 3.36, 12.55], [0.0, 0.0, 13.3], [0.0, 3.36, 14.61], [-4.81, 6.72, 14.61], [-4.81, 8.77, 14.61], [1.6, 4.67, 14.61], [0.0, 0.0, 15.91], [0.0, 3.36, 16.66], [0.0, 0.0, 17.97], [-4.81, 10.08, 17.97], [1.6, 5.41, 17.97], [-4.81, 8.03, 17.97], [0.0, 3.36, 19.27], [0.0, 0.0, 20.02], [0.0, 3.36, 21.3], [-4.85, 6.72, 21.32], [-4.81, 8.78, 21.37], [1.6, 4.67, 21.37], [-6.39, 6.72, 22.77], [0.02, 3.36, 23.41], [-3.21, 13.41, 25.04], [-4.78, 10.1, 24.65], [1.53, 5.37, 24.81], [-4.69, 8.08, 24.86], [-0.06, 3.23, 26.1], [-3.21, 6.72, 6.55], [-0.0, 10.08, 7.98], [-1.6, 6.72, 7.71], [-1.6, 2.11, 7.72], [-1.6, 4.6, 7.72], [-3.2, 6.72, 9.16], [-0.0, 10.08, 9.98], [-0.0, 6.72, 11.21], [-1.6, 3.36, 11.3], [-1.6, 5.4, 11.26], [1.6, 8.03, 11.25], [-3.2, 3.36, 12.55], [-0.0, 6.72, 13.3], [-0.0, 10.08, 14.61], [1.6, 6.72, 14.61], [-1.6, 2.05, 14.61], [-1.6, 4.67, 14.61], [-0.0, 6.72, 15.91], [-0.0, 10.08, 16.66], [-0.0, 6.72, 17.97], [-1.6, 3.36, 17.97], [-1.6, 5.41, 17.97], [1.6, 8.03, 17.97], [-0.0, 10.08, 19.27], [-0.0, 6.72, 20.02], [-3.2, 3.36, 21.27], [1.62, 6.72, 21.4], [-1.59, 2.06, 21.37], [-1.6, 4.66, 21.37], [-0.03, 6.72, 22.68], [-3.17, 3.34, 23.32], [-0.03, 6.74, 24.74], [-1.61, 3.34, 24.6], [-1.67, 5.4, 24.73], [1.57, 8.04, 24.74], [-3.21, 3.39, 25.95], [1.5, 7.25, 41.45], [0.4, 3.54, 40.85], [-3.01, 7.37, 40.47], [0.44, 1.11, 39.68], [-4.11, 9.51, 39.09], [-0.66, 3.23, 38.33], [-4.12, 7.08, 38.05], [-0.61, 0.79, 37.09], [-5.21, 9.21, 36.75], [-2.84, 7.4, 35.87], [-5.27, 6.84, 35.51], [-3.96, 9.53, 34.59], [0.08, 2.15, 34.31], [-3.95, 7.08, 33.38], [-3.18, 13.24, 33.03], [-5.09, 9.19, 32.14], [-1.13, 1.93, 31.81], [-5.08, 6.83, 30.83], [-3.22, 8.42, 30.61], [0.21, 2.18, 29.82], [-4.34, 10.55, 29.31], [-6.22, 6.53, 28.32], [-4.37, 8.18, 28.19], [-0.13, 2.14, 27.42], [-2.77, 5.01, 41.45], [-0.67, 8.02, 40.85], [2.33, 5.13, 40.47], [-0.62, 5.59, 39.68], [1.23, 7.27, 39.09], [-1.73, 7.71, 38.33], [1.22, 4.84, 38.05], [-1.68, 5.27, 37.09], [0.13, 6.97, 36.75], [-3.91, 11.88, 35.87], [0.07, 4.6, 35.51], [1.38, 7.29, 34.59], [-0.99, 6.63, 34.31], [1.39, 4.84, 33.38], [-1.05, 4.28, 33.03], [0.26, 6.96, 32.14], [-2.19, 6.4, 31.82], [0.22, 4.63, 30.85], [2.13, 6.21, 30.56], [-0.84, 6.68, 29.8], [1.02, 8.37, 29.16], [-0.92, 4.33, 28.46], [1.07, 5.88, 28.19], [-0.9, 6.76, 27.35], [-3.84, 9.49, 41.45], [-4.94, 5.78, 40.85], [-1.94, 2.89, 40.47], [-1.69, 10.07, 39.68], [-3.04, 5.03, 39.09], [-2.79, 12.19, 38.33], [0.15, 9.32, 38.05], [-2.75, 9.75, 37.09], [-4.14, 4.73, 36.75], [-1.77, 2.92, 35.87], [-1.0, 9.08, 35.51], [-2.89, 5.05, 34.59], [-2.06, 11.12, 34.31], [0.32, 9.32, 33.38], [-2.11, 8.76, 33.03], [-4.02, 4.71, 32.14], [-3.26, 10.89, 31.79], [-0.82, 9.09, 30.84], [-2.18, 3.98, 30.57], [-1.9, 11.16, 29.78], [-3.22, 6.09, 29.16], [-1.98, 8.75, 28.49], [-3.32, 3.62, 27.65], [-2.56, 10.99, 27.41]], "relaxed_positions_A": [[3.2, 6.72, 6.55], [-3.21, 10.08, 7.98], [-4.81, 6.72, 7.71], [-1.6, 8.83, 7.72], [-1.6, 11.32, 7.72], [-3.2, 13.44, 9.16], [-3.21, 10.08, 9.98], [-3.2, 6.72, 11.21], [-1.6, 10.08, 11.3], [-4.81, 5.4, 11.26], [-1.6, 8.03, 11.25], [-3.2, 10.08, 12.55], [-3.2, 6.72, 13.3], [-3.2, 10.08, 14.61], [-1.6, 6.72, 14.61], [-1.6, 8.77, 14.61], [-1.6, 11.39, 14.61], [-3.2, 6.72, 15.91], [-3.2, 10.08, 16.66], [-3.2, 6.72, 17.97], [-1.6, 10.08, 17.97], [-4.81, 5.41, 17.97], [-1.6, 8.03, 17.97], [-3.2, 10.08, 19.27], [-3.2, 6.72, 20.02], [-3.21, 10.09, 21.3], [-1.58, 6.72, 21.29], [-1.6, 8.78, 21.34], [-1.6, 11.38, 21.35], [-3.21, 6.74, 22.55], [-3.23, 10.1, 23.36], [-3.22, 6.74, 24.52], [-1.58, 10.11, 24.54], [-4.74, 5.43, 24.69], [-1.69, 8.07, 24.63], [-3.08, 10.24, 25.97], [-0.0, 6.72, 6.55], [-0.0, 3.36, 7.98], [1.6, 6.72, 7.71], [-4.81, 8.83, 7.72], [1.6, 4.6, 7.72], [0.0, 6.72, 9.16], [-0.0, 3.36, 9.98], [-3.2, 13.44, 11.21], [-4.81, 10.08, 11.3], [1.6, 5.4, 11.26], [-4.81, 8.03, 11.25], [0.0, 3.36, 12.55], [0.0, 0.0, 13.3], [0.0, 3.36, 14.61], [-4.81, 6.72, 14.61], [-4.81, 8.77, 14.61], [1.6, 4.67, 14.61], [0.0, 0.0, 15.91], [0.0, 3.36, 16.66], [0.0, 0.0, 17.97], [-4.81, 10.08, 17.97], [1.6, 5.41, 17.97], [-4.81, 8.03, 17.97], [0.0, 3.36, 19.27], [0.0, 0.0, 20.02], [0.0, 3.36, 21.32], [-4.86, 6.72, 21.34], [-4.81, 8.78, 21.34], [1.59, 4.67, 21.34], [-6.39, 6.72, 22.72], [0.02, 3.37, 23.42], [-3.22, 13.4, 25.21], [-4.78, 10.1, 24.68], [1.54, 5.38, 24.82], [-4.71, 8.07, 24.87], [-0.06, 3.24, 26.12], [-3.21, 6.72, 6.55], [-0.0, 10.08, 7.98], [-1.6, 6.72, 7.71], [-1.6, 2.11, 7.72], [-1.6, 4.6, 7.72], [-3.2, 6.72, 9.16], [-0.0, 10.08, 9.98], [-0.0, 6.72, 11.21], [-1.6, 3.36, 11.3], [-1.6, 5.4, 11.26], [1.6, 8.03, 11.25], [-3.2, 3.36, 12.55], [0.0, 6.72, 13.3], [0.0, 10.08, 14.61], [1.6, 6.72, 14.61], [-1.6, 2.05, 14.61], [-1.6, 4.67, 14.61], [0.0, 6.72, 15.91], [0.0, 10.08, 16.66], [0.0, 6.72, 17.97], [-1.6, 3.36, 17.97], [-1.6, 5.41, 17.97], [1.6, 8.03, 17.97], [0.0, 10.08, 19.27], [0.0, 6.72, 20.02], [-3.2, 3.36, 21.29], [1.63, 6.72, 21.43], [-1.6, 2.06, 21.34], [-1.6, 4.66, 21.35], [-0.03, 6.72, 22.69], [-3.18, 3.33, 23.33], [-0.04, 6.74, 24.78], [-1.61, 3.33, 24.63], [-1.69, 5.39, 24.7], [1.59, 8.03, 24.74], [-3.2, 3.38, 25.95], [1.58, 7.24, 41.6], [0.49, 3.53, 40.99], [-2.93, 7.36, 40.61], [0.53, 1.1, 39.83], [-4.03, 9.5, 39.23], [-0.57, 3.22, 38.48], [-4.04, 7.07, 38.2], [-0.53, 0.78, 37.24], [-5.13, 9.2, 36.9], [-2.75, 7.39, 36.01], [-5.19, 6.83, 35.66], [-3.87, 9.52, 34.74], [0.16, 2.14, 34.45], [-3.87, 7.07, 33.52], [-3.1, 13.23, 33.18], [-5.01, 9.17, 32.27], [-1.04, 1.9, 31.94], [-5.0, 6.8, 30.95], [-3.18, 8.43, 30.71], [0.26, 2.19, 29.9], [-4.28, 10.54, 29.39], [-6.16, 6.54, 28.32], [-4.3, 8.2, 28.32], [-0.03, 2.2, 27.48], [-2.69, 5.0, 41.6], [-0.58, 8.01, 40.99], [2.42, 5.12, 40.61], [-0.54, 5.58, 39.83], [1.31, 7.26, 39.23], [-1.64, 7.7, 38.48], [1.3, 4.83, 38.2], [-1.6, 5.26, 37.24], [0.21, 6.96, 36.9], [-3.82, 11.87, 36.01], [0.16, 4.59, 35.66], [1.47, 7.28, 34.74], [-0.91, 6.62, 34.45], [1.47, 4.83, 33.52], [-0.96, 4.27, 33.18], [0.35, 6.94, 32.27], [-2.09, 6.38, 31.93], [0.31, 4.61, 30.99], [2.18, 6.23, 30.62], [-0.76, 6.67, 29.9], [1.04, 8.37, 29.22], [-0.89, 4.35, 28.55], [1.11, 5.87, 28.26], [-0.9, 6.76, 27.41], [-3.76, 9.48, 41.6], [-4.86, 5.77, 40.99], [-1.86, 2.88, 40.61], [-1.61, 10.06, 39.83], [-2.96, 5.02, 39.23], [-2.71, 12.18, 38.48], [0.23, 9.31, 38.2], [-2.67, 9.74, 37.24], [-4.06, 4.72, 36.9], [-1.69, 2.91, 36.01], [-0.91, 9.07, 35.66], [-2.81, 5.04, 34.74], [-1.98, 11.1, 34.45], [0.41, 9.31, 33.52], [-2.03, 8.75, 33.18], [-3.94, 4.7, 32.27], [-3.17, 10.87, 31.88], [-0.74, 9.09, 30.97], [-2.12, 3.97, 30.67], [-1.81, 11.14, 29.84], [-3.13, 6.05, 29.24], [-1.89, 8.75, 28.61], [-3.33, 3.66, 27.67], [-2.54, 10.95, 27.44]], "largest_force_eV_per_A": 0.031}, "notes_on_the_results": {"warnings": ["The Fermi level has reached r²SCAN's own conduction band, whose carriers hold it back, so the barriers are less sure. The edges are read just behind the relaxed atoms.", "A negative barrier's size isn't reliable, since the edges were corrected after the charge had settled, and the k-mesh misses the band's extremum. It means that there is little or no barrier, and that the other is about the gap."]}, "run_times": ["structure search with the learned potential PET-MAD and D3 (180 atoms): 469 s on 16 vCPUs (AMD EPYC).", "r²SCAN+rVV10 potentials and edges of a bulk crystal in our DFT code (6 atoms): 6 s on 16 vCPUs (Intel Xeon).", "HSE06 band edges of a bulk crystal in our DFT code (6 atoms): 5 s on 16 vCPUs (AMD EPYC).", "r²SCAN+rVV10 relaxation of a slab in our DFT code, 3 runs (72 to 180 atoms): 49 to 734 s each on 16 vCPUs (AMD EPYC, Intel Xeon).", "r²SCAN+rVV10 single point of a slab in our DFT code (180 atoms): 503 s on 60 vCPUs (Intel Xeon).", "r²SCAN+rVV10 single point of a slab in our DFT code, 2 runs (72 to 108 atoms): 56 to 176 s each on 16 vCPUs (AMD EPYC, Intel Xeon)."]}